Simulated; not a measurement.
{"formula": "Cs2Ga6Ge3S14", "space_group": "P-3m1", "property": "orbital make-up of the electronic states", "method": {"name": "r²SCAN+rVV10, with Löwdin's projections of the states", "program": "our DFT code", "known_error": "In our tests on 61 crystals, our DFT code and VASP agreed within 0.05 eV on a centre and 1 point on a share nine times in ten, but another choice of orbitals often changes a share by 10 to 60% of itself, and typically moves a centre by 0.1 eV, or by 0.3 for an early metal's d and 0.7 for a metal's p."}, "notes": ["Our DFT code projects the states on free atoms' orbitals, made orthogonal by Löwdin's method, and our own script averages over energy, so counts and shares are approximate.", "A shell's centre is the mean energy of the middle 80% of its filled states, over all its element's atoms, and its marks are the means around their 10% and 90% points. Its count includes its share of the bonds, so a formally empty shell has one too.", "Energies are from the valence-band top, and states are counted down to −17 eV. A shell may have gaps between its marks, so its centre is a mean and needn't be a level. Weight in a distant band can pull a mark far out, and the centre too.", "The shares of the highest filled and the lowest empty state are means over any states that are degenerate with them. Those within 0.3 eV can differ, since a flatter band nearby can outweigh that state.", "The rest of the states lies in shells that aren't named, such as most elements' outer s, or in no orbital, as between the atoms. Most metals' empty p shells aren't projected on, so their neighbours' counts and shares take in part of that weight.", "The empty d shell of Cs isn't projected on, so the other atoms' shares take in part of that weight.", "These states are calculated without spin–orbit coupling, which would split Cs 5p.", "The remaining notes are on the crystal's structure and ground state.", "The gap in r²SCAN+rVV10 is typically 20 to 30% too narrow, by our tests."], "values": {"filled_shells": {"Cs 5p": {"electrons_per_atom": 6.0, "centre_eV": -8.08, "lower_mark_eV": -8.2, "upper_mark_eV": -7.8}, "Ga 4s": {"electrons_per_atom": 1.0, "centre_eV": -8.13, "lower_mark_eV": -14.1, "upper_mark_eV": -4.9}, "Ga 4p": {"electrons_per_atom": 1.7, "centre_eV": null, "lower_mark_eV": null, "upper_mark_eV": -2.6}, "Ge 4s": {"electrons_per_atom": 1.5, "centre_eV": -8.33, "lower_mark_eV": -14.4, "upper_mark_eV": -1.3}, "Ge 4p": {"electrons_per_atom": 2.1, "centre_eV": null, "lower_mark_eV": null, "upper_mark_eV": -2.0}, "S 3p": {"electrons_per_atom": 4.6, "centre_eV": -3.0, "lower_mark_eV": -6.2, "upper_mark_eV": -1.4}}, "shares_within_0.3_eV_of_the_valence_band_top_percent": {"S 3p": 69, "Ge 4s": 25, "Ga 4p": 2, "Ge 4p": 1, "the rest": 3}, "shares_within_0.3_eV_of_the_conduction_band_bottom_percent": {"S 3p": 41, "Ge 4s": 27, "Ga 4s": 7, "Ge 4p": 6, "Ga 4p": 4, "the rest": 15}, "shares_of_the_highest_filled_state_percent": {"S 3p": 70, "Ge 4s": 25, "Ga 4p": 2, "Ge 4p": 1, "the rest": 3}, "shares_of_the_lowest_empty_state_percent": {"S 3p": 45, "Ge 4s": 34, "Ga 4s": 3, "Ga 4p": 3, "Ge 4p": 2, "the rest": 14}}, "structure": {"cell": {"a": 7.322, "c": 13.188}, "sites": [["Cs", "2d", "1/3", "2/3", 0.3791], ["Ga", "6i", 0.1619, 0.8381, 0.8047], ["Ge", "1a", 0, 0, 0], ["Ge", "2c", 0, 0, 0.4089], ["S", "2d", "1/3", "2/3", 0.8678], ["S", "6i", 0.1698, 0.8302, 0.1296], ["S", "6i", 0.1696, 0.8304, 0.6323]], "relaxed_in": "r²SCAN+rVV10", "starting_structure": "a guess, made by putting other elements into another crystal's structure, and relaxing or resizing it with learned potentials"}, "ground_state": {"method": "r²SCAN+rVV10", "program": "our DFT code", "energy_above_hull_meV_per_atom": 0, "magnetic_order": "none"}, "notes_on_the_results": {"notes": ["Part of Ga 4p lies far down, among the s bands, which pull its lower mark down to −13.6 eV, and can pull its centre too, which comes out at −6.82 eV, so neither is given as a value.", "Part of Ge 4p lies far down, among the s bands, which pull its lower mark down to −13.3 eV, and can pull its centre too, which comes out at −5.59 eV, so neither is given as a value.", "The highest energy at which Cs 5p holds most of the states is −7.98 eV, and the next band begins 0.25 eV above that."]}, "run_times": {"this_property": ["Our DFT code, r²SCAN+rVV10 single point with density of states (25 atoms, 48 k-points, 405-point k-mesh for the density of states): 83 s on 16 vCPUs (Intel Xeon)."]}}